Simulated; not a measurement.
{"formula": "Y3Ir2", "space_group": "R-3", "property": "orbital make-up of the electronic states", "method": {"name": "r²SCAN, with Löwdin's projections of the states", "program": "our DFT code", "known_error": "In our tests on 61 crystals, our DFT code and VASP agreed within 0.05 eV on a centre and 1 point on a share nine times in ten, but another choice of orbitals often changes a share by 10 to 60% of itself, and typically moves a centre by 0.1 eV, or by 0.3 for an early metal's d and 0.7 for a metal's p."}, "notes": ["Our DFT code projects the states on free atoms' orbitals, made orthogonal by Löwdin's method, and our own script averages over energy, so counts and shares are approximate.", "A shell's centre is the mean energy of the middle 80% of its filled states, over all its element's atoms, and its marks are the means around their 10% and 90% points. Its count includes its share of the bonds, so a formally empty shell has one too.", "Energies are from the Fermi level, and states are counted down to −12 eV, or −17 for Y 4d. A shell may have gaps between its marks, so its centre is a mean and needn't be a level. Weight in a distant band can pull a mark far out, and the centre too.", "Densities of states are of both spins, and are converged to about 5%, except beside narrow peaks and in dips. Those at the Fermi level are averaged over about 0.1 eV, so beside a steep edge they take in its tail.", "The rest of the states lies in shells that aren't named, such as most elements' outer s, or in no orbital, as between the atoms. Most metals' empty p shells aren't projected on, so their neighbours' counts and shares take in part of that weight.", "The d shell of Y is wide enough to take in part of the neighbours' states, so its weight in the filled states and at the Fermi level can be too high.", "These states are calculated without spin–orbit coupling, which would split Ir 5d."], "structure": {"cell": {"a": 8.533, "c": 16.721}, "sites": [["Y", "3a", 0, 0, 0], ["Y", "6c", 0, 0, 0.1992], ["Y", "18f", 0.0086, 0.2627, 0.5956], ["Ir", "18f", 0.0176, 0.6204, 0.5682]], "relaxed_in": "r²SCAN", "starting_structure": "a guess, made by putting other elements into another crystal's structure, and relaxing or resizing it with learned potentials"}, "values": {"filled_shells": {"Y 4d": {"electrons_per_atom": 2.0, "centre_eV": -2.53, "lower_mark_eV": -4.1, "upper_mark_eV": -0.5}, "Ir 5d": {"electrons_per_atom": 8.2, "centre_eV": -2.57, "lower_mark_eV": -3.6, "upper_mark_eV": -1.5}}, "states_at_the_fermi_level_per_eV_per_atom": 0.54, "mean_states_per_eV_per_atom_in_ranges_from_the_fermi_level": {"−1.5 to 0 eV": 0.49, "−0.3 to 0 eV": 0.39, "0 to 0.3 eV": 0.77, "0 to 1.5 eV": 0.92}, "shares_at_the_fermi_level_percent": {"Y 4d": 60, "Ir 5d": 17, "the rest": 23}, "states_at_the_fermi_level_per_eV_per_atom_of_its_element": {"Y 4d": 0.54, "Ir 5d": 0.23}}, "ground_state": {"method": "r²SCAN", "program": "our DFT code", "energy_above_hull_meV_per_atom": 20, "magnetic_order": "none"}, "notes_on_the_results": {"notes": ["Within 1.5 eV of the Fermi level the density of states, per eV and atom and averaged over about 0.1 eV, is highest (1.11) at +1.40 eV. Within 1.5 eV of the Fermi level it is lowest (0.34) at −0.25 eV."]}, "run_times": {"this_property": ["Our DFT code, r²SCAN single point with density of states (15 atoms, 6×6×6 k-mesh, 10×10×10 k-mesh for the density of states): 93 s on 16 vCPUs (Intel Xeon)."]}}